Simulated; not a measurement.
{"formula": "BaCu2Sb4", "space_group": "Fddd", "property": "plasma frequency and Fermi velocity", "method": {"name": "r²SCAN+rVV10", "program": "The DFT code and BoltzTraP2 26.3.1", "known_error": "In our tests on 28 metals, its plasma frequencies missed the measured ones by 13% in the median and were mostly too high, most of all in the magnets Fe and FeSn, at 1.7 and 2.6 times the measured."}, "notes": ["BoltzTraP2 interpolated the bands from 660 irreducible k-points. The sums over the Fermi surface are at 300 K, without spin–orbit coupling. The plasma frequency is Drude's, unscreened. All electrons are taken to have one mean free path λ, which isn't calculated. Correlations that make electrons heavier are left out."], "values": {"plasma_frequency_eV": 2.2, "rms_fermi_velocity_1e5_m_per_s": 4.38, "resistivity_times_mean_free_path_1e-16_ohm_m2": 46.8, "lowest_plasma_frequency_eV": 1.99, "highest_plasma_frequency_eV": 2.37, "resistivity_times_mean_free_path_along_best_axis_1e-16_ohm_m2": 39.7, "resistivity_times_mean_free_path_along_worst_axis_1e-16_ohm_m2": 57.4}, "structure": {"origin_choice": 2, "cell": {"a": 6.389, "b": 11.025, "c": 22.657}, "sites": [["Ba", "8a", 0.125, 0.125, 0.125], ["Cu", "16g", 0.125, 0.125, 0.4934], ["Sb", "32h", 0.0622, 0.3017, 0.5656]], "relaxed_in": "r²SCAN+rVV10", "starting_structure": "a guess, made by putting other elements into another crystal's structure, and relaxing or resizing it with learned potentials"}, "ground_state": {"method": "r²SCAN+rVV10", "program": "dft", "energy_above_hull_meV_per_atom": 98, "magnetic_order": "none"}, "notes_on_the_results": {"notes": ["The plasma frequency is 2.37 eV along a, 2.22 along b and 1.99 along c, with a root mean square of 2.20. On their own k-mesh, these sums have 0.27 states per eV and atom at the Fermi level.", "The resistivity times λ is 39.7 × 10⁻¹⁶ Ω m² along a, 46.4 along b and 57.4 along c, with a harmonic mean of 46.8."]}, "run_times": {"this_property": ["r²SCAN+rVV10 single point with band energies, 7 runs (14 atoms, 135 k-points): from 18 s (bands at 48 k-points) to 95 s (bands at 320 k-points) on 16 vCPUs (Intel Xeon), summing to 6.9 min.", "BoltzTraP2, band interpolation and Boltzmann transport, 4 runs (14 atoms, 4 bands): from 3 s (48 irreducible k-points) to 5 s (660 irreducible k-points) on 4 vCPUs (AMD EPYC), summing to 15 s.", "Together these used 1.9 vCPU-hours."]}}